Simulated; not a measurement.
{"formula": "CaNb4O11", "space_group": "P6_322", "property": "orbital make-up of the electronic states", "method": {"name": "r²SCAN, with Löwdin's projections of the states", "program": "our DFT code", "known_error": "In our tests on 61 crystals, our DFT code and VASP agreed within 0.05 eV on a centre and 1 point on a share nine times in ten, but another choice of orbitals often changes a share by 10 to 60% of itself, and typically moves a centre by 0.1 eV, or by 0.3 for an early metal's d and 0.7 for a metal's p."}, "notes": ["Our DFT code projects the states on free atoms' orbitals, made orthogonal by Löwdin's method, and our own script averages over energy, so counts and shares are approximate.", "A shell's centre is the mean energy of the middle 80% of its filled states, over all its element's atoms, and its marks are the means around their 10% and 90% points. Its count includes its share of the bonds, so a formally empty shell has one too.", "What a shell has below the lowest energy that is counted, as in the 2s bands of N, O and F, is left out, so its count can be short.", "Energies are from the valence-band top, and states are counted down to −12 eV. A shell may have gaps between its marks, so its centre is a mean and needn't be a level. Weight in a distant band can pull a mark far out, and the centre too.", "The shares of the highest filled and the lowest empty state are means over any states that are degenerate with them. Those within 0.3 eV can differ, since a flatter band nearby can outweigh that state.", "The rest of the states lies in shells that aren't named, such as most elements' outer s, or in no orbital, as between the atoms. Most metals' empty p shells aren't projected on, so their neighbours' counts and shares take in part of that weight.", "The empty d shell of Ca is projected on for the shares, and not for the counts.", "The d shell of Ca is wide enough to take in part of the neighbours' states, so its weight in the filled states can be too high.", "The remaining notes are on the crystal's structure and ground state.", "In a wide-gap oxide of Ti, V, Nb, Ta, Mo or W, the gap in r²SCAN is typically 0 to 15% below the measured edge of absorption, by our tests."], "structure": {"cell": {"a": 6.235, "c": 12.281}, "sites": [["Ca", "2c", "1/3", "2/3", 0.25], ["Nb", "2d", "1/3", "2/3", 0.75], ["Nb", "6g", 0.6426, 0, 0], ["O", "4f", "1/3", "2/3", 0.0345], ["O", "6g", 0.2436, 0, 0], ["O", "12i", 0.0546, 0.4368, 0.6553]], "relaxed_in": "r²SCAN", "starting_structure": "a guess, made by putting other elements into another crystal's structure, and relaxing or resizing it with learned potentials"}, "values": {"filled_shells": {"Nb 4d": {"electrons_per_atom": 2.4, "centre_eV": -3.72, "lower_mark_eV": -5.3, "upper_mark_eV": -1.6}, "O 2p": {"electrons_per_atom": 4.9, "centre_eV": -2.26, "lower_mark_eV": -4.8, "upper_mark_eV": -0.5}}, "shares_within_0.3_eV_of_the_valence_band_top_percent": {"O 2p": 96, "Nb 4d": 2, "the rest": 2}, "shares_within_0.3_eV_of_the_conduction_band_bottom_percent": {"Nb 4d": 84, "O 2p": 12, "Ca 3d": 1, "the rest": 4}, "shares_of_the_highest_filled_state_percent": {"O 2p": 96, "Nb 4d": 1, "the rest": 2}, "shares_of_the_lowest_empty_state_percent": {"Nb 4d": 87, "O 2p": 10, "the rest": 2}}, "ground_state": {"method": "r²SCAN", "program": "our DFT code", "energy_above_hull_meV_per_atom": 2, "magnetic_order": "none"}, "run_times": {"this_property": ["Our DFT code, r²SCAN single point with density of states, 2 runs (32 atoms, 75 k-points, 605-point k-mesh for the density of states): 36 to 44 s each on 16 vCPUs (AMD EPYC).", "Of these, the runs added for the analysis of the shells (methods run: r²SCAN) used 9.6 vCPU-minutes.", "Of these, the runs added for the analysis of the band edges (methods run: r²SCAN) used 12 vCPU-minutes.", "A calculation may also rest on runs that weren't added for it."]}}